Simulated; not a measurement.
{"subject": "Diffusion of Si along the coincidence interface of W(110) with N-terminated TiN(111)", "series": ["Solutes and the host's own atoms diffusing along the coincidence interface of W(110) with N-terminated TiN(111), in which the moving element changes", "Diffusion of Si along interfaces of W (bcc), in which the liner or cap changes"], "method": "Plane-wave PAW r²SCAN, at a cutoff of 510 eV, with no spin–orbit coupling, zero-point energy, tunnelling or entropy. The periodic cell has 174 sites and one defect, 7.8 Å from its images. Its size is fixed, as are the atoms at its second interface, 12.5 Å away through the W and 8.9 Å on the other side. The perfect crystal's cell has 128 sites, and meshes that are about as dense. A learned potential proposed the defect's forms and the hops between them, some of several atoms at once, from 4.5 Å into the W, where heights are negative, to 1.0 Å beyond the interface. The guest wasn't tried on the sites of the TiN or inside that, where it may lie lower. An optimiser of ours then relaxed on r²SCAN's forces the forms that might be lowest, and the forms and saddles of the lowest routes, aiming at 0.03 eV/Å, on 4 k-points and with a Gaussian smearing of 0.25 eV. Those runs had no spin. For some lesser hop it found only a path that stays under the route's top, and no saddle. Hops in which atoms pass from site to site in a ring round the cell were left out. Each relaxed hop was traced from end to end, in steps that move no atom by more than about 1 Å, so a short one may have no points but its ends and its top. No frequencies were calculated. Each energy is a single point on 28 k-points, with a search for lower electronic states, extrapolated from a smearing of 0.15 eV. There the program solves a few k-points and interpolates to the rest, and the search's trials take a coarser mesh. The other methods are such single points on r²SCAN's deciding structures, on 28 k-points, scaled to their own volume of W: PBEsol (480 eV, lengths × 0.9952) and RPBE (480 eV, lengths × 1.0091). Lengths, charges and moments are r²SCAN's. A route is a chain of hops that carries Si on without end, at least partly along the named direction, and its migration barrier is its highest point over that defect's lowest form. A guest and its vacancy or extra atom travel together, within about half the cell's width, so routes on which they part are left out. Each activation energy counts from the lowest state in its own cell, so where the interface binds the mover it can have a higher one than the crystal and still carry more. An activation energy adds the cost of forming that defect from the lowest state of Si in the same cell, with the host's atoms taken from or given to the perfect crystal.", "known_errors": "In random cases without a gap, a second search, twice as hard and on another potential, changed the easiest direction's value by 0.03 eV on average (2% of the mean value), and by over 0.1 eV in 4 of 32, and the other direction's by 0.02 eV on average (1% of the mean value), and by over 0.1 eV in 3 of 32. In tests, mostly of metals' grain boundaries, a new search in a cell of about twice the area changed the easiest direction's value by 0.15 eV on average (8% of the mean value), and by over 0.1 eV in 7 of 12, and the other direction's by 0.13 eV on average (6% of the mean value), and by over 0.1 eV in 3 of 11. One ordered boundary or interface at 0 K isn't a real one, which is more disordered and has many routes.", "lab_check": "This sort missed its lab check, of activation energies along wires' interfaces. Differences between liners or caps were off by 0.39 eV, or 128% of their measured size. Real liners and caps are often amorphous, and ours are crystals.", "clean_interface": {"method": "r²SCAN", "surface_cells_of_wire_and_partner": [14, 13], "angle_between_their_shortest_lattice_vectors_deg": 0.8, "wire_strain_percent": 0, "partner_principal_strains_percent": [0.8, -2.2], "wire_thickness_A": 12.5, "partner_thickness_A": 8.9, "wire_atoms_in_a_full_layer": 14, "wire_atoms_added_at_the_interface": -1, "wires_outer_layers": [{"atoms": 13, "spacing_from_the_partners_first_layer_A": 1.28}], "pairs_across_the_interface": {"W-N": {"shortest_A": 2.06, "within_2.8_A": {"pairs_per_nm2": 39.2, "mean_A": 2.14}}, "W-Ti": {"shortest_A": 2.92, "within_3.86_A": {"pairs_per_nm2": 39.2, "mean_A": 3.08}}}, "work_of_separation_J_m2": 4.9, "parted_face": "The faces keep the interface's own arrangement or number of atoms, so they aren't both perfect.", "work_of_adhesion_against_a_perfect_face_J_m2": 4.57, "work_of_parting_one_layer_within_the_wire_J_m2": 6.65, "found_by": "learned potentials' searches over translations and the number of the wire's atoms, with the lowest forms relaxed in r²SCAN. The orientation and termination were chosen, and the interface was kept sharp."}, "in_the_perfect_crystal": [{"defect": "Si on a site", "searched": {"PET-MAD": {"starts": 5, "forms": 1}, "r²SCAN": {"forms": 1}}, "forms": [{"form": "A", "Si": {"neighbours_A": {"W": [2.75, 2.75, 2.75, 2.75, 2.75, 2.75, 2.75, 2.75, 3.14, 3.14, 3.14, 3.14, 3.14, 3.14]}, "next_atom_beyond_those_A": 4.48, "Voronoi_volume_A3": 15.9, "from_the_nearest_W_site_A": 0.0, "Bader_charge_e": -0.4}, "over_the_lowest_form_eV": {"r²SCAN": 0.0}}], "lowest_form_over_the_lowest_state_of_Si_here_eV": {"r²SCAN": 0.0, "PBEsol": 0.0, "RPBE": 0.0}}, {"defect": "Si in place of W, with one W vacancy", "searched": {"PET-MAD": {"starts": 25, "forms": 5, "paths": 8}, "r²SCAN": {"forms": 2, "paths": 2}}, "forms": [{"form": "A", "Si": {"neighbours_A": {"W": [2.69, 2.69, 2.7, 2.8, 2.8, 2.8, 2.91, 3.01, 3.01, 3.01, 3.26, 3.26, 3.26]}, "next_atom_beyond_those_A": 4.3, "Voronoi_volume_A3": 17.7, "from_the_nearest_W_site_A": 0.19, "Bader_charge_e": -0.39}, "emptiest_W_site_before_it_was_emptied": {"neighbours_A": {"W": [2.74, 2.74, 2.74, 2.74, 2.74, 2.74, 2.74, 2.74, 3.17, 3.17, 3.17, 3.17, 3.17, 3.17]}, "next_atom_beyond_those_A": 4.48, "Voronoi_volume_A3": 15.9}, "nearest_atom_to_that_site_now_A": 2.56, "Si_to_that_A": 2.56, "over_the_lowest_form_eV": {"r²SCAN": 0.0}}, {"form": "B", "Si": {"neighbours_A": {"W": [2.72, 2.72, 2.72, 2.72, 2.77, 2.77, 2.77, 2.77, 3.13, 3.13, 3.13, 3.13, 3.18]}, "next_atom_beyond_those_A": 4.43, "Voronoi_volume_A3": 16.1, "from_the_nearest_W_site_A": 0.04, "Bader_charge_e": -0.48}, "emptiest_W_site_before_it_was_emptied": {"neighbours_A": {"W": [2.74, 2.74, 2.74, 2.74, 2.74, 2.74, 2.74, 2.74, 3.17, 3.17, 3.17, 3.17, 3.17, 3.17]}, "next_atom_beyond_those_A": 4.48, "Voronoi_volume_A3": 15.9}, "nearest_atom_to_that_site_now_A": 2.71, "Si_to_that_A": 3.13, "over_the_lowest_form_eV": {"r²SCAN": 0.31}}], "lowest_form_over_the_lowest_state_of_Si_here_eV": {"r²SCAN": 3.23, "PBEsol": 3.13, "RPBE": 2.9}, "main_hops": [{"hop": 1, "between_forms": ["A", "A"], "atoms_that_move_A": [["Si", 2.37]], "Si_at_the_top": {"neighbours_A": {"W": [2.62, 2.62, 2.62, 2.62, 2.62, 2.62]}, "next_atom_beyond_those_A": 3.43, "Voronoi_volume_A3": 19.1, "Bader_charge_e": -0.28}, "top_over_its_two_ends_eV": {"r²SCAN": [0.36, 0.36]}, "top_over_the_lowest_form_eV": {"r²SCAN": 0.36}}, {"hop": 2, "between_forms": ["A", "B"], "atoms_that_move_A": [["W", 2.68]], "W_at_the_top": {"neighbours_A": {"W": [2.64, 2.64, 2.7, 2.72, 2.72], "Si": [2.65]}, "next_atom_beyond_those_A": 3.22, "Voronoi_volume_A3": 19.4, "Bader_charge_e": 0.14}, "top_over_its_two_ends_eV": {"r²SCAN": [2.02, 1.71]}, "top_over_the_lowest_form_eV": {"r²SCAN": 2.02}}], "lowest_route_in_any_direction": {"hops_in_a_repeat": 5, "repeat_A": 2.74, "highest_hop": 2, "migration_barrier_eV": {"r²SCAN": 2.02, "PBEsol": 1.85, "RPBE": 1.79}}}, {"defect": "Si as an interstitial, or on a site beside an interstitial W atom", "not_calculated": "The learned potential put this defect's forms, and any routes that it found, over 1 eV above another's."}], "at_the_interface": [{"defect": "Si on a site", "searched": {"PET-MAD": {"starts": 43, "forms": 27}, "r²SCAN": {"forms": 6}}, "forms": [{"form": "A", "Si": {"height_A": -3.04, "neighbours_A": {"W": [2.65, 2.68, 2.69, 2.7, 2.71, 2.74, 2.77, 2.93, 3.06, 3.09, 3.2, 3.23, 3.28]}, "next_atom_beyond_those_A": 3.81, "Voronoi_volume_A3": 16.0, "from_the_nearest_W_site_A": 0.09, "Bader_charge_e": -0.4}, "over_the_lowest_form_eV": {"r²SCAN": 0.0}}], "lowest_form_over_the_lowest_state_of_Si_here_eV": {"r²SCAN": 0.0, "PBEsol": 0.0, "RPBE": 0.0}}, {"defect": "Si in place of W, with one W vacancy", "searched": {"PET-MAD": {"starts": 292, "forms": 289, "paths": 869}, "r²SCAN": {"forms": 49, "paths": 33, "further_tops_looked_at": 21}}, "forms": [{"form": "A", "Si": {"height_A": -1.04, "neighbours_A": {"N": [1.8]}, "next_atom_beyond_those_A": 2.47, "Voronoi_volume_A3": 14.8, "from_the_nearest_W_site_A": 1.52, "Bader_charge_e": 0.44}, "emptiest_W_site_before_it_was_emptied": {"height_A": -0.6, "neighbours_A": {"N": [2.08, 2.09, 2.21]}, "next_atom_beyond_those_A": 2.67, "Voronoi_volume_A3": 13.7}, "nearest_atom_to_that_site_now_A": 1.66, "Si_to_that_A": 1.66, "over_the_lowest_form_eV": {"r²SCAN": 0.0}}, {"form": "B", "Si": {"height_A": -1.05, "neighbours_A": {"N": [1.81]}, "next_atom_beyond_those_A": 2.49, "Voronoi_volume_A3": 14.8, "from_the_nearest_W_site_A": 1.18, "Bader_charge_e": 0.44}, "emptiest_W_site_before_it_was_emptied": {"height_A": -0.64, "neighbours_A": {"N": [2.07, 2.15, 2.2]}, "next_atom_beyond_those_A": 2.66, "Voronoi_volume_A3": 13.6}, "nearest_atom_to_that_site_now_A": 1.98, "Si_to_that_A": 1.98, "over_the_lowest_form_eV": {"r²SCAN": 0.12}}, {"form": "C", "Si": {"height_A": -1.05, "neighbours_A": {"N": [1.84]}, "next_atom_beyond_those_A": 2.41, "Voronoi_volume_A3": 13.5, "from_the_nearest_W_site_A": 0.85, "Bader_charge_e": 0.47}, "emptiest_W_site_before_it_was_emptied": {"height_A": -0.6, "neighbours_A": {"N": [2.08, 2.09, 2.21]}, "next_atom_beyond_those_A": 2.67, "Voronoi_volume_A3": 13.7}, "nearest_atom_to_that_site_now_A": 2.08, "Si_to_that_A": 3.82, "over_the_lowest_form_eV": {"r²SCAN": 1.39}}, {"form": "D", "Si": {"height_A": -0.53, "neighbours_A": {"N": [1.85, 1.9, 1.92]}, "next_atom_beyond_those_A": 2.65, "Voronoi_volume_A3": 12.4, "from_the_nearest_W_site_A": 0.34, "Bader_charge_e": 1.68}, "emptiest_W_site_before_it_was_emptied": {"height_A": -0.61, "neighbours_A": {"N": [2.09, 2.11, 2.19]}, "next_atom_beyond_those_A": 2.69, "Voronoi_volume_A3": 13.6}, "nearest_atom_to_that_site_now_A": 2.11, "Si_to_that_A": 2.7, "over_the_lowest_form_eV": {"r²SCAN": 1.47}}, {"form": "E", "Si": {"height_A": -1.06, "neighbours_A": {"N": [1.85]}, "next_atom_beyond_those_A": 2.42, "Voronoi_volume_A3": 13.4, "from_the_nearest_W_site_A": 0.79, "Bader_charge_e": 0.41}, "emptiest_W_site_before_it_was_emptied": {"height_A": -0.6, "neighbours_A": {"N": [2.09, 2.13, 2.17]}, "next_atom_beyond_those_A": 2.73, "Voronoi_volume_A3": 13.6}, "nearest_atom_to_that_site_now_A": 2.07, "Si_to_that_A": 3.59, "over_the_lowest_form_eV": {"r²SCAN": 1.62}}], "lowest_form_over_the_lowest_state_of_Si_here_eV": {"r²SCAN": 0.29, "PBEsol": 1.05, "RPBE": 0.28}, "main_hops": [{"hop": 1, "between_forms": ["E", "D"], "atoms_that_move_A": [["W", 3.03], ["Si", 1.05]], "Si_at_the_top": {"height_A": -1.05, "neighbours_A": {"N": [1.84]}, "next_atom_beyond_those_A": 2.45, "Voronoi_volume_A3": 13.8, "Bader_charge_e": 0.53}, "top_over_its_two_ends_eV": {"r²SCAN": [0.99, 1.15]}, "top_over_the_lowest_form_eV": {"r²SCAN": 2.61}}, {"hop": 2, "between_forms": ["C", "B"], "atoms_that_move_A": [["W", 2.49]], "W_at_the_top": {"height_A": -0.74, "neighbours_A": {"N": [2.0, 2.15]}, "next_atom_beyond_those_A": 2.5, "Voronoi_volume_A3": 15.0, "Bader_charge_e": 0.95}, "top_over_its_two_ends_eV": {"r²SCAN": [1.45, 2.72]}, "top_over_the_lowest_form_eV": {"r²SCAN": 2.84}}], "lowest_route_along_[-111]": {"hops_in_a_repeat": 29, "repeat_A": {"[-111]": 7.32, "[1-12]": 2.59}, "highest_hop": 2, "migration_barrier_eV": {"r²SCAN": 2.84, "PBEsol": 2.87, "RPBE": 2.67}}, "lowest_route_along_[1-12]": {"hops_in_a_repeat": 29, "repeat_A": {"[-111]": 7.32, "[1-12]": 2.59}, "highest_hop": 2, "migration_barrier_eV": {"r²SCAN": 2.84, "PBEsol": 2.87, "RPBE": 2.67}}}, {"defect": "Si as an interstitial, or on a site beside an interstitial W atom", "not_calculated": "The learned potential put this defect's forms, and any routes that it found, over 1 eV above another's."}], "result": {"in the perfect crystal": {"carried_in_r²SCAN_by": "Si in place of W, with one W vacancy", "activation_energy_eV": {"r²SCAN": 5.25, "PBEsol": 4.98, "RPBE": 4.69}}, "along [-111]": {"carried_in_r²SCAN_by": "Si in place of W, with one W vacancy", "activation_energy_eV": {"r²SCAN": 3.13, "PBEsol": 3.92, "RPBE": 2.94}}, "along [1-12]": {"carried_in_r²SCAN_by": "Si in place of W, with one W vacancy", "activation_energy_eV": {"r²SCAN": 3.13, "PBEsol": 3.92, "RPBE": 2.94}}, "segregation_energy_eV_negative_if_bound": {"r²SCAN": -0.44, "PBEsol": -0.39, "RPBE": -0.4}, "easiest_top_over_the_lowest_state_in_the_perfect_crystal_eV": {"r²SCAN": 2.69, "PBEsol": 3.53, "RPBE": 2.54}, "easiest_direction_less_the_perfect_crystal_eV": {"r²SCAN": -2.12, "PBEsol": -1.07, "RPBE": -1.75}, "agreement": "The methods agree on the sign. In r²SCAN, PBEsol and RPBE the activation energy is lower along the interface. They span 1.05 eV, or 50% of the largest.", "with_the_segregation_energy_counted": {"about": "That difference plus the segregation energy is the change in the activation energy of the flux of Si, while it's dilute and in equilibrium with the perfect crystal. A strongly bound one soon fills its sites, and then gains less.", "easiest_direction_less_the_perfect_crystal_eV": {"r²SCAN": -2.56, "PBEsol": -1.45, "RPBE": -2.15}, "agreement": "The methods agree on the sign. In r²SCAN, PBEsol and RPBE that flux has a lower activation energy along the interface. They span 1.11 eV, or 43% of the largest."}, "log10_rates": {"about": "The common logarithm of (kT/h) exp(−E/kT), per second, with that activation energy as E. The prefactor is assumed, and entropies and correlation are left out, so it may be off by a few powers of ten.", "at_100_C": {"easiest direction": {"r²SCAN": -29.4, "PBEsol": -40.1, "RPBE": -26.8, "spread": 13.3}, "perfect crystal": {"r²SCAN": -58.0, "PBEsol": -54.4, "RPBE": -50.5, "spread": 7.5}}, "at_400_C": {"easiest direction": {"r²SCAN": -10.3, "PBEsol": -16.2, "RPBE": -8.9, "spread": 7.3}, "perfect crystal": {"r²SCAN": -26.2, "PBEsol": -24.1, "RPBE": -22.0, "spread": 4.2}}}}, "structures": {"of": "Si in place of W, with one W vacancy, at the interface, relaxed in r²SCAN", "cell_A": [[7.3182, 2.5874, 0.0], [-1.8296, 12.9369, 0.0], [-1.0014, -1.0254, 21.429]], "interface_at_z_A": 10.71, "symbols": "Ti Ti Ti Ti Ti Ti Ti Ti Ti Ti Ti Ti Ti N N N N N N N N N N N N N W W W W W W W W W W W W W W N N N N N N N N N N N N N Ti Ti Ti Ti Ti Ti Ti Ti Ti Ti Ti Ti Ti N N N N N N N N N N N N N Ti Ti Ti Ti Ti Ti Ti Ti Ti Ti Ti Ti Ti N N N N N N N N N N N N N W W W W W W W W W W W W W W W W W W W W W W W W W W W W W W W W W W W W W W W W W W W W W W W W W W W W W W W W W W W W W W W W W W W Si", "lowest_form_A": [[2.37, 3.55, 17.48], [4.05, 0.95, 17.67], [-0.59, 3.53, 17.45], [1.04, 0.9, 17.59], [0.82, 11.27, 17.5], [2.34, 8.73, 17.38], [5.38, 3.43, 17.73], [-2.15, 11.24, 17.52], [-0.59, 8.7, 17.43], [0.89, 6.17, 17.42], [3.78, 11.28, 17.46], [5.28, 8.75, 17.4], [3.82, 6.14, 17.43], [0.68, 2.84, 18.88], [0.8, 12.8, 18.81], [5.16, 5.41, 18.86], [-0.23, -0.15, 18.84], [-0.63, 10.28, 18.65], [0.98, 7.9, 18.76], [3.52, 2.85, 18.96], [3.75, 12.8, 18.76], [-2.06, 7.8, 18.64], [-0.55, 5.39, 18.8], [2.31, 10.33, 18.61], [3.89, 7.94, 18.78], [2.3, 5.41, 18.82], [0.14, 1.27, 20.3], [2.03, 3.8, 20.24], [0.93, 6.33, 20.18], [-0.01, 8.99, 20.29], [-0.68, 11.68, 20.14], [4.75, 3.86, 20.36], [3.75, 6.35, 20.19], [2.67, 8.92, 20.18], [1.97, 11.6, 20.2], [2.92, 1.26, 20.31], [-0.76, 3.79, 20.21], [-1.88, 6.33, 20.17], [4.62, 11.54, 20.3], [3.88, 14.3, 20.14], [3.66, 13.04, 11.34], [5.33, 10.48, 11.26], [0.7, 13.11, 11.41], [2.32, 10.44, 11.34], [3.96, 7.81, 11.34], [5.37, 5.23, 11.42], [-0.64, 10.45, 11.3], [1.01, 7.8, 11.33], [2.46, 5.2, 11.38], [3.87, 2.66, 11.41], [-0.45, 5.22, 11.35], [0.96, 2.64, 11.42], [-0.51, 0.16, 11.46], [5.49, 1.77, 12.56], [5.15, 12.23, 12.52], [2.52, 1.79, 12.71], [2.19, 12.11, 12.5], [3.84, 9.59, 12.55], [5.36, 6.96, 12.64], [-0.73, 12.16, 12.52], [0.89, 9.63, 12.49], [2.42, 6.98, 12.61], [3.93, 4.35, 12.7], [-0.56, 7.02, 12.57], [0.98, 4.36, 12.67], [-0.44, 1.79, 12.7], [2.18, 13.86, 13.83], [3.74, 11.3, 13.76], [1.04, 0.92, 13.86], [0.76, 11.3, 13.79], [2.37, 8.7, 13.76], [3.88, 6.1, 13.82], [-2.18, 11.29, 13.8], [-0.6, 8.73, 13.72], [0.93, 6.12, 13.78], [2.46, 3.52, 13.88], [5.32, 8.7, 13.78], [-0.5, 3.52, 13.86], [5.4, 3.49, 13.87], [3.94, 2.65, 15.16], [3.66, 12.99, 15.04], [0.98, 2.65, 15.1], [0.71, 13.0, 15.1], [2.3, 10.41, 14.99], [3.85, 7.83, 15.03], [-0.42, 0.06, 15.12], [-0.67, 10.4, 15.02], [0.89, 7.84, 15.01], [2.4, 5.24, 15.07], [5.26, 10.43, 15.0], [-0.53, 5.24, 15.06], [5.35, 5.23, 15.1], [2.49, 1.76, 16.39], [2.24, 12.15, 16.29], [-0.48, 1.75, 16.4], [-0.72, 12.13, 16.32], [0.84, 9.57, 16.21], [2.37, 6.99, 16.23], [5.46, 1.77, 16.38], [-2.12, 9.55, 16.23], [-0.57, 6.99, 16.21], [0.92, 4.4, 16.3], [3.79, 9.58, 16.2], [5.3, 6.99, 16.27], [3.91, 4.36, 16.37], [0.19, 1.0, 1.1], [2.02, 3.59, 1.09], [1.05, 6.16, 1.05], [0.13, 8.72, 1.02], [-0.78, 11.37, 1.0], [4.77, 3.59, 1.12], [3.81, 6.17, 1.07], [2.87, 8.72, 1.03], [1.96, 11.34, 1.0], [2.92, 1.0, 1.09], [6.58, 6.18, 1.11], [5.61, 8.74, 1.03], [4.7, 11.32, 1.0], [3.82, 13.95, 1.05], [2.9, 12.62, 3.3], [6.57, 2.28, 3.32], [5.64, 4.87, 3.34], [4.7, 7.46, 3.31], [3.78, 10.04, 3.28], [0.16, 12.62, 3.31], [1.07, 2.28, 3.34], [0.14, 4.87, 3.32], [-0.8, 7.45, 3.29], [5.63, 12.62, 3.28], [3.82, 2.28, 3.33], [2.89, 4.87, 3.33], [1.95, 7.46, 3.3], [1.04, 10.04, 3.29], [1.96, 11.32, 5.54], [3.81, 13.91, 5.54], [4.74, 3.56, 5.57], [3.79, 6.16, 5.55], [2.86, 8.74, 5.55], [-0.77, 11.33, 5.55], [0.16, 0.97, 5.58], [-0.77, 3.57, 5.56], [5.61, 8.73, 5.53], [4.7, 11.32, 5.52], [2.9, 0.98, 5.55], [1.98, 3.58, 5.56], [1.04, 6.16, 5.55], [0.13, 8.75, 5.55], [1.0, 10.03, 7.84], [2.88, 12.62, 7.77], [3.88, 2.3, 7.81], [2.93, 4.86, 7.81], [1.92, 7.43, 7.82], [-1.75, 9.98, 7.77], [6.6, 2.23, 7.9], [5.69, 4.86, 7.81], [4.69, 7.42, 7.81], [3.72, 10.0, 7.78], [0.2, 12.64, 7.82], [1.13, 2.3, 7.79], [0.15, 4.84, 7.8], [-0.84, 7.39, 7.76], [2.55, 8.71, 10.11], [2.19, 13.8, 10.15], [2.37, 3.45, 10.08], [1.04, 6.05, 10.03], [-0.38, 8.61, 10.03], [3.76, 11.23, 10.14], [5.27, 3.49, 10.11], [3.93, 6.04, 10.06], [0.94, 0.86, 10.15], [-0.5, 3.45, 10.08], [5.48, 8.69, 10.03], [-0.78, 11.22, 9.67]], "top_of_the_easiest_route_A": [[2.37, 3.55, 17.48], [4.05, 0.95, 17.67], [-0.59, 3.53, 17.45], [1.04, 0.9, 17.59], [0.82, 11.27, 17.5], [2.34, 8.73, 17.38], [5.38, 3.43, 17.73], [-2.15, 11.24, 17.52], [-0.59, 8.7, 17.43], [0.89, 6.17, 17.42], [3.78, 11.28, 17.46], [5.28, 8.75, 17.4], [3.82, 6.14, 17.43], [0.68, 2.84, 18.88], [0.8, 12.8, 18.81], [5.16, 5.41, 18.86], [-0.23, -0.15, 18.84], [-0.63, 10.28, 18.65], [0.98, 7.9, 18.76], [3.52, 2.85, 18.96], [3.75, 12.8, 18.76], [-2.06, 7.8, 18.64], [-0.55, 5.39, 18.8], [2.31, 10.33, 18.61], [3.89, 7.94, 18.78], [2.3, 5.41, 18.82], [0.14, 1.27, 20.3], [2.03, 3.8, 20.24], [0.93, 6.33, 20.18], [-0.01, 8.99, 20.29], [-0.68, 11.68, 20.14], [4.75, 3.86, 20.36], [3.75, 6.35, 20.19], [2.67, 8.92, 20.18], [1.97, 11.6, 20.2], [2.92, 1.26, 20.31], [-0.76, 3.79, 20.21], [-1.88, 6.33, 20.17], [4.62, 11.54, 20.3], [3.88, 14.3, 20.14], [3.5, 13.1, 11.41], [5.21, 10.46, 11.29], [0.57, 13.11, 11.45], [2.09, 10.39, 11.25], [3.94, 7.82, 11.32], [5.36, 5.21, 11.38], [-0.86, 10.54, 11.5], [0.87, 7.94, 11.24], [2.46, 5.21, 11.36], [3.86, 2.66, 11.43], [-0.44, 5.21, 11.36], [0.95, 2.65, 11.42], [-0.55, 0.09, 11.42], [5.4, 1.8, 12.68], [5.05, 12.16, 12.55], [2.48, 1.8, 12.73], [2.13, 12.08, 12.46], [3.67, 9.63, 12.47], [5.32, 6.99, 12.63], [-0.77, 12.19, 12.64], [0.74, 9.53, 12.61], [2.36, 7.02, 12.52], [3.9, 4.38, 12.7], [-0.58, 7.03, 12.45], [0.95, 4.38, 12.67], [-0.48, 1.79, 12.71], [2.12, 13.87, 13.86], [3.65, 11.28, 13.75], [1.0, 0.94, 13.9], [0.73, 11.3, 13.8], [2.3, 8.7, 13.75], [3.86, 6.11, 13.81], [-2.24, 11.29, 13.84], [-0.7, 8.69, 13.77], [0.91, 6.13, 13.76], [2.43, 3.54, 13.88], [5.26, 8.72, 13.73], [-0.53, 3.52, 13.84], [5.37, 3.52, 13.89], [3.92, 2.67, 15.18], [3.62, 12.98, 15.05], [0.96, 2.66, 15.1], [0.68, 13.02, 15.11], [2.25, 10.4, 14.98], [3.81, 7.83, 15.01], [-0.46, 0.07, 15.15], [-0.72, 10.41, 15.04], [0.86, 7.82, 15.0], [2.38, 5.26, 15.06], [5.22, 10.4, 14.98], [-0.55, 5.24, 15.05], [5.34, 5.24, 15.11], [2.48, 1.77, 16.4], [2.22, 12.15, 16.3], [-0.5, 1.76, 16.41], [-0.73, 12.13, 16.32], [0.82, 9.56, 16.21], [2.35, 6.99, 16.23], [5.44, 1.76, 16.38], [-2.14, 9.54, 16.24], [-0.6, 6.99, 16.2], [0.91, 4.41, 16.3], [3.77, 9.57, 16.19], [5.28, 6.99, 16.26], [3.89, 4.38, 16.37], [0.24, 1.0, 1.1], [2.06, 3.59, 1.09], [1.1, 6.15, 1.04], [0.17, 8.72, 1.02], [-0.74, 11.37, 1.0], [4.81, 3.58, 1.12], [3.86, 6.16, 1.06], [2.91, 8.72, 1.03], [2.01, 11.34, 1.0], [2.96, 1.0, 1.08], [6.63, 6.18, 1.11], [5.66, 8.73, 1.03], [4.75, 11.32, 1.0], [3.86, 13.95, 1.04], [2.99, 12.63, 3.3], [6.65, 2.28, 3.32], [5.73, 4.87, 3.33], [4.79, 7.45, 3.3], [3.87, 10.04, 3.28], [0.25, 12.63, 3.3], [1.16, 2.28, 3.34], [0.21, 4.87, 3.31], [-0.72, 7.45, 3.28], [5.72, 12.63, 3.28], [3.9, 2.28, 3.33], [2.97, 4.87, 3.32], [2.04, 7.45, 3.28], [1.13, 10.04, 3.27], [2.1, 11.35, 5.51], [3.93, 13.91, 5.55], [4.84, 3.57, 5.55], [3.9, 6.15, 5.53], [3.0, 8.73, 5.5], [-0.64, 11.34, 5.54], [0.28, 0.98, 5.56], [-0.66, 3.58, 5.56], [5.74, 8.75, 5.56], [4.83, 11.33, 5.52], [3.02, 0.96, 5.58], [2.08, 3.57, 5.56], [1.15, 6.15, 5.54], [0.24, 8.73, 5.49], [1.27, 10.05, 7.64], [3.09, 12.63, 7.89], [4.0, 2.3, 7.79], [3.03, 4.85, 7.81], [2.06, 7.4, 7.73], [-1.48, 10.06, 7.72], [6.75, 2.31, 7.79], [5.81, 4.86, 7.81], [4.82, 7.42, 7.79], [3.93, 10.01, 7.77], [0.37, 12.59, 7.93], [1.26, 2.28, 7.81], [0.26, 4.85, 7.83], [-0.65, 7.46, 7.84], [2.57, 8.62, 9.96], [1.97, 13.86, 10.14], [2.39, 3.46, 10.07], [1.07, 6.14, 10.08], [0.38, 10.14, 9.97], [4.99, 13.83, 10.14], [5.27, 3.45, 10.09], [3.95, 6.05, 10.04], [0.86, 0.9, 10.12], [-0.49, 3.46, 10.07], [5.5, 8.64, 10.03], [5.01, 11.22, 9.67]]}, "run_times": ["search for forms and paths on the learned potential PET-MAD, 23 runs (127 to 174 atoms): 2 to 3,224 s each on 8 vCPUs (AMD EPYC, Intel Xeon).", "search for forms and paths on the learned potential PET-MAD, 2 runs (173 to 175 atoms): 6,177 to 7,246 s each on 16 vCPUs (Intel Xeon).", "force constants on the learned potential PET-MAD, from which DFT's optimiser starts, 20 runs (173 to 174 atoms): 43 to 408 s each on 8 vCPUs (AMD EPYC, Intel Xeon).", "r²SCAN relaxations of forms, paths and saddles in the DFT code, 23 runs (173 to 174 atoms): 30 to 439 s each on one H100.", "r²SCAN single point, with a search for lower electronic states, in the DFT code, 13 runs (127 to 174 atoms): 39 to 72 s each on one H100.", "PBEsol stresses of the perfect crystal, for its lattice, in the DFT code (1 atoms): 4 s on 16 vCPUs (AMD EPYC).", "PBEsol single point, with a search for lower electronic states, in the DFT code, 4 runs (128 to 174 atoms): 17 to 29 s each on one H100.", "RPBE stresses of the perfect crystal, for its lattice, in the DFT code (1 atoms): 5 s on 16 vCPUs (AMD EPYC).", "RPBE single point, with a search for lower electronic states, in the DFT code, 4 runs (128 to 174 atoms): 17 to 37 s each on one H100.", "r²SCAN single point, with a search for lower electronic states, in the DFT code, 2 runs (128 to 174 atoms): 710 to 3,331 s each on 16 vCPUs (Intel Xeon).", "PBEsol single point, with a search for lower electronic states, in the DFT code, 4 runs (127 to 174 atoms): 151 to 783 s each on 16 vCPUs (AMD EPYC, AMD EPYC 9755, Intel Xeon, Intel Xeon 6975P-C).", "RPBE single point, with a search for lower electronic states, in the DFT code, 4 runs (127 to 174 atoms): 161 to 535 s each on 16 vCPUs (AMD EPYC, Intel Xeon, Intel Xeon 6975P-C).", "r²SCAN relaxations of forms, paths and saddles in the DFT code, 5 runs (127 to 128 atoms): 309 to 1,318 s each on 8 vCPUs (AMD EPYC, Intel Xeon)."]}